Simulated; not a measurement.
{"material": "amorphous Ge₃₁As₁₄Si₁₄Se₃₂.₈S₈.₂", "family": "chalcogenide glasses", "design": {"Ge": 31, "As": 14, "Sb": 0, "Si": 14, "Ga": 0, "chalcogens": {"Se": 80, "S": 20}}, "nominal_atomic_percent": {"Ge": 31, "As": 14, "Si": 14, "Se": 32.8, "S": 8.2}, "method": "One small cell of this glass, which a learned potential quenched from the melt. r²SCAN-D3 in the DFT code relaxed the atoms without spin, in a cell whose volume the potential had set, and HSE06 was run on the result. A gap lies between a cell's highest filled and lowest empty levels at Γ. The gap without tail states leaves about four orbitals per hundred atoms out of each band. The formation energy is from the elements' crystals, with no correction. The quench is many orders of magnitude faster than any real melt's, and the glass has no hydrogen or pores, so a deposited film may be denser or lighter. This composition may crystallise or unmix when it is really melted. In tests r²SCAN-D3 lowered the potential's resting cells by 20 to 75 meV/atom, so the potential's structures are approximate.", "check_against_measurements": "None of these values has been checked against measurements.", "atoms_in_the_cell": {"As": 10, "Ge": 24, "S": 6, "Se": 26, "Si": 11}, "shows_crystalline_order": false, "formation_energy_ev_per_atom": -0.146, "r2scan_gap_ev": 0.729, "r2scan_gap_without_tail_states_ev": 1.366, "hse06_gap_ev": 0.951, "hse06_gap_without_tail_states_ev": 1.721, "relaxation": {"converged": true, "steps": 10, "energy_change_ev": -1.475, "largest_force_left_ev_per_angstrom": 0.04}, "structure_from_the_learned_potential": {"cubic_cell_side_angstrom": 12.78, "positions_angstrom": {"As": [[4.223, 11.723, 5.755], [10.83, 4.748, 11.858], [7.07, 5.632, 11.273], [1.564, 10.994, 11.82], [3.673, 10.465, 0.222], [11.42, 2.973, 8.245], [1.034, 7.547, 3.399], [10.881, 6.261, 5.654], [5.063, 8.825, 3.276], [1.146, 9.203, 10.174]], "Ge": [[4.643, 6.421, 3.772], [8.77, 11.143, 3.659], [6.726, 3.205, 11.357], [5.102, 6.151, 6.42], [5.659, 6.133, 9.189], [5.459, 12.601, 7.839], [11.677, 6.919, 0.003], [7.446, 9.281, 10.164], [8.145, 6.796, 2.627], [12.433, 4.813, 6.93], [4.507, 8.251, 12.297], [7.249, 12.299, 11.412], [9.188, 3.991, 8.548], [5.955, 2.38, 8.135], [2.356, 5.53, 3.397], [4.722, 12.238, 11.683], [1.633, 4.355, 5.494], [3.401, 4.956, 9.482], [7.492, 8.854, 4.024], [2.703, 10.147, 8.393], [6.431, 6.894, 0.632], [9.669, 8.135, 9.713], [9.308, 5.747, 10.229], [0.597, 1.046, 9.008]], "S": [[11.791, 1.193, 2.151], [12.201, 4.311, 2.49], [5.923, 11.888, 2.308], [11.272, 10.831, 1.142], [7.988, 2.288, 9.608], [8.447, 4.598, 3.2]], "Se": [[5.064, 8.458, 9.852], [0.368, 5.992, 8.958], [10.334, 2.382, 5.143], [3.581, 12.399, 9.494], [7.439, 10.048, 12.413], [1.39, 11.219, 2.815], [10.761, 9.19, 7.85], [11.652, 12.287, 10.036], [1.045, 2.652, 10.99], [5.34, 5.108, 1.841], [7.82, 4.539, 6.638], [4.594, 2.78, 10.209], [10.47, 7.449, 2.156], [5.216, 2.074, 3.727], [3.55, 4.148, 7.005], [2.524, 6.845, 12.408], [1.25, 2.054, 4.899], [7.756, 12.559, 5.424], [10.957, 8.842, 11.556], [7.435, 11.444, 8.998], [3.759, 1.225, 0.296], [3.259, 7.997, 6.462], [7.403, 2.046, 0.607], [0.862, 11.202, 7.076], [10.997, 11.308, 4.734], [6.902, 8.752, 6.4]], "Si": [[9.446, 4.504, 5.036], [12.138, 2.55, 3.761], [12.387, 10.493, 8.849], [0.932, 7.779, 1.008], [11.894, 6.171, 3.526], [5.555, 1.144, 1.665], [12.35, 4.136, 10.121], [5.807, 12.717, 4.31], [4.835, 9.409, 5.577], [0.509, 10.134, 0.969], [12.001, 11.944, 2.822]]}}, "structure_relaxed_by_dft": {"cubic_cell_side_angstrom": 12.78, "positions_angstrom": {"As": [[4.125, 11.677, 5.863], [10.834, 4.826, 11.86], [6.943, 5.639, 11.125], [1.469, 11.167, 11.819], [3.613, 10.624, 0.165], [11.431, 3.148, 8.179], [1.301, 7.311, 3.272], [11.03, 6.309, 5.568], [5.185, 8.809, 3.276], [1.031, 9.285, 10.313]], "Ge": [[4.745, 6.412, 3.749], [8.796, 11.295, 3.449], [6.858, 3.132, 11.275], [5.314, 6.343, 6.373], [5.393, 6.16, 9.132], [5.293, 12.585, 7.917], [11.624, 6.997, 12.779], [7.272, 9.416, 10.194], [8.179, 6.789, 2.71], [12.606, 4.93, 6.908], [4.536, 8.39, 12.475], [7.294, 12.525, 11.237], [9.213, 4.019, 8.544], [6.047, 2.348, 8.01], [2.579, 5.121, 3.137], [4.709, 12.36, 11.604], [1.78, 4.271, 5.458], [3.197, 4.724, 9.432], [7.615, 8.877, 4.068], [2.632, 10.133, 8.469], [6.783, 7.177, 0.474], [9.479, 8.156, 9.792], [9.23, 5.752, 10.273], [0.286, 0.998, 8.877]], "S": [[11.78, 1.013, 2.247], [12.31, 4.151, 2.562], [5.73, 11.924, 2.398], [11.34, 10.772, 1.22], [8.168, 2.184, 9.471], [8.519, 4.596, 3.234]], "Se": [[5.007, 8.49, 9.944], [0.524, 6.061, 8.955], [10.306, 2.368, 5.187], [3.412, 12.5, 9.485], [7.391, 10.296, 12.391], [1.468, 11.125, 2.918], [10.646, 9.093, 7.982], [11.4, 12.34, 10.002], [0.869, 2.567, 10.895], [5.623, 5.404, 1.696], [7.945, 4.635, 6.649], [4.754, 2.67, 10.193], [10.615, 7.395, 2.248], [5.158, 2.126, 3.795], [3.668, 4.124, 6.975], [2.668, 6.789, 12.494], [1.217, 1.929, 5.041], [7.766, 12.538, 5.321], [10.53, 8.862, 11.763], [7.299, 11.376, 8.768], [3.646, 1.295, 0.324], [3.328, 7.886, 6.451], [7.33, 1.914, 0.635], [0.707, 11.049, 7.155], [10.902, 11.198, 4.798], [6.853, 8.64, 6.442]], "Si": [[9.588, 4.519, 5.04], [12.148, 2.396, 3.814], [12.256, 10.489, 8.98], [1.005, 7.773, 0.943], [12.098, 6.095, 3.486], [5.399, 1.18, 1.722], [12.364, 4.221, 10.092], [5.725, 12.726, 4.389], [4.819, 9.385, 5.564], [0.621, 10.169, 0.983], [12.053, 11.774, 2.965]]}}, "run_times": ["a learned potential's quench at 0.5 K/ps in LAMMPS, 4 melts to a run, 4 runs (399 to 400 atoms): 8,954 to 9,007 s each on 4 vCPUs (AMD EPYC).", "a learned potential's quench of 6 small cells in LAMMPS (82 atoms): 192 s on 4 vCPUs (Intel Xeon).", "r²SCAN-D3 relaxation, 6 runs (76 to 82 atoms): 115 to 324 s each on 16 vCPUs (AMD EPYC, Intel Xeon).", "r²SCAN-D3 single point, 6 runs (76 to 82 atoms): 9 to 24 s each on 16 vCPUs (AMD EPYC, Intel Xeon).", "HSE06 single point, 6 runs (76 to 82 atoms): 29 to 40 s each on 16 vCPUs (AMD EPYC, Intel Xeon)."]}